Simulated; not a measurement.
{"material": "Pm-3m Ti₃AlC(111) on Fd-3m Si(111)", "family": "metals on semiconductors and insulators", "design": {"substrate": "Si", "film": "Ti3AlC", "fit": 1}, "method": "One abrupt interface between two stoichiometric slabs in vacuum, at 0 K, with the film strained to the substrate. Indices are on the axes of each space group's standard setting. Each crystal was relaxed beforehand in r²SCAN+rVV10 in VASP. The learned potential PET-MAD ranked its faces and endings, and with D3 chose the arrangement, and but for magnetic metals and some other magnets set the film's thinning and inner displacements and each slab's far face, which DFT holds as they are. r²SCAN+rVV10 in our DFT code (PAW, 480 eV, dipole correction) relaxed up to 6 Å on each side of the interface, and the same atoms of each slab alone, for up to three pairs of endings. The values are those of the pair with the highest work of separation less the cost of its two cuts, which is the potential's less what the bare slabs gain in DFT. Band edges are those of the unstrained bulk crystals in HSE06, plus any spin–orbit shift from r²SCAN in VASP, lined up by the atoms' potentials in each slab's middle, and followed to the interface along any field there.", "check_against_measurements": {"summary": "The barriers were compared with published measurements on 249 pairs, whatever face was measured and with a pair's two barriers related by its measured gap, and were 0.45 eV off for electrons and 0.53 for holes (root mean square), with the largest misses on wide gaps. Their differences between two substrates under one metal beat predicting none, though for electrons only narrowly without the gaps of over 5 eV, but those between two metals on one substrate didn't: they were 0.44 eV off against 0.38, though 70% of those measured at 0.2 eV or more had the right sign. The works were compared with those of 62 pairs, mostly from liquid drops on ceramics or glass and then raised by 28% (the median by which the solid metals' calculated surface energies exceed their liquids' measured surface tensions), and were 0.76 J/m² too high on average, most of all on nitrides, SiC and diamond, and their differences were worse than predicting none (1.04 against 0.54 J/m²). The dipole is unchecked. Where two metals' barriers were calculated to differ by 0.65 eV or more, the measured difference was typically a third of that, so a ranking of metals is the calculation's, and may not hold in real contacts. The 25 electron barriers that were calculated at 0.6 eV or less, with 1.5 eV or more for holes, were 0.5 eV too low on average. About a fifth of the library was added after this comparison: most of its magnets, ordered alloys and semimetals, every crystal of over 24 atoms, and those with Pr, Nd or a noble gas. Eleven electron barriers with those metals, seven of them Cr's, were then 0.77 eV off, or 0.43 without Cr on BN, which was 2.2 eV too low. Three more were stopped unfinished.", "properties": {"electron barrier": {"bar": "missed, with an error in a change of substrate of 0.63 eV, against a bar of 0.40 and 1.31 for predicting no change", "least_change_taken_as_resolved": "0.65 eV"}, "hole barrier": {"bar": "missed, with an error in a change of substrate of 0.80 eV, against a bar of 0.40 and 1.71 for predicting no change", "least_change_taken_as_resolved": "0.8 eV"}}, "failed": {"a barrier's change between two metals on one substrate": "an error of 0.44 eV, against a bar of 0.40 and 0.38 for predicting no change", "work of separation": "an error in a change of 1.04 J/m², against a bar of 0.45 and 0.54 for predicting no change"}}, "warnings": ["Nothing tests how far the two crystals would react in time, or whether this interface could be grown. Other faces, endings or oxygen contents can give very different values."], "caution": "Some of these results are doubtful; see the notes after them.", "substrate": {"formula": "Si", "space_group": "Fd-3m", "lattice_lengths_A": [5.431, 5.431, 5.431], "face": "(111)", "cells_in_the_ending": 1, "outer_planes_before_relaxing": "Si, Si at 0.8 Å", "hse06_gap_eV": 1.12, "r2scan_rvv10_gap_without_spin_orbit_coupling_eV": 0.72, "spin_orbit_coupling_included": false}, "film": {"formula": "Ti3AlC", "space_group": "Pm-3m", "lattice_lengths_A": [4.163, 4.163, 4.163], "face": "(111)", "cells_in_the_ending": 1, "outer_planes_before_relaxing": "Ti₃Al, C at 1.2 Å, Ti₃Al at 2.4 Å", "on_the_relaxed_bare_face": "each element's outermost atom lies at a depth of 0.0 Å for Al, 0.2 Å for Ti and 1.3 Å for C", "note": "The lattice lengths are the unstrained crystal's, and the bare levels the strained film's.", "bare_work_function_eV": 4.47}, "fit": "3 cells of Ti₃AlC(111) on 7 of Si(111), with [1-21] along [2-31], in 89.4 Å² and 194 atoms; the film is strained by −0.4% and −0.4% in the plane and +0.4% along its normal", "values": {"electron_barrier_eV": 0.46, "hole_barrier_eV": 0.66, "shortest_distance_across_A": 2.48}, "standard_errors": {}, "definitions": {"electron_barrier_eV": "The substrate's conduction edge less the Fermi level.", "hole_barrier_eV": "The Fermi level less the substrate's valence edge.", "shortest_distance_across_A": "The shortest distance between an atom of the substrate and one of the film."}, "search": ["the learned potential PET-MAD, with D3's dispersion, relaxed 32 placings of 2 pairs of endings, and has a work of separation of 3.44 J/m² for this one", "Si ends, before relaxing and in one cell of its face, in Si, Si at 0.8 Å", "Ti₃AlC ends, before relaxing and in one cell of its face, in Ti₃Al, C at 1.2 Å, Ti₃Al at 2.4 Å", "the far face of Si, away from the interface, is capped with hydrogen, which the count of atoms includes"], "bonding": "shortest distance across 2.48 Å (Ti–Si, the film's atom first); contacts within 1.17 times their covalent radii and 0.7 Å of both atoms' shortest: Ti–Si 26.8 per nm² at 2.48–3.13 Å, Al–Si 3.4 per nm² at 2.58 Å", "structure": {"cell_A": [[-1.92, 9.977, 0.0], [-7.681, -6.652, 0.0], [0.0, 0.0, 50.4]], "symbols": "Si Si Si Si Si Si Si Si Si Si Si Si Si Si Si Si H Si Si Si Si Si Si Si Si Si Si Si Si Si Si Si Si H Si Si Si Si Si Si Si Si Si Si Si Si Si Si Si Si H Si Si Si Si Si Si Si Si Si Si Si Si Si Si Si Si H Si Si Si Si Si Si Si Si Si Si Si Si Si Si Si Si H Si Si Si Si Si Si Si Si Si Si Si Si Si Si Si Si H Si Si Si Si Si Si Si Si Si Si Si Si Si Si Si Si H C Ti Ti Ti Al C Ti Ti Ti Al C Ti Ti Ti Al C Ti Ti Ti Al C Ti Ti Ti Al C Ti Ti Ti Al C Ti Ti Ti Al C Ti Ti Ti Al C Ti Ti Ti Al C Ti Ti Ti Al C Ti Ti Ti Al C Ti Ti Ti Al C Ti Ti Ti Al C Ti Ti Ti Al C Ti Ti Ti Al", "substrate_atoms": 119, "positions_from_the_learned_potential_A": [[-5.75, -3.32, 8.23], [-3.83, -2.21, 8.99], [-3.83, -2.21, 11.34], [-5.75, -1.11, 12.11], [-5.76, -1.11, 14.46], [-5.76, -3.33, 15.25], [-5.76, -3.33, 17.6], [-3.84, -2.22, 18.38], [-3.84, -2.22, 20.73], [-5.76, -1.11, 21.52], [-5.76, -1.11, 23.87], [-5.76, -3.33, 24.65], [-5.77, -3.34, 26.99], [-3.83, -2.23, 27.68], [-3.82, -2.31, 29.99], [-5.69, -1.36, 30.93], [-5.75, -3.32, 6.74], [-7.67, 0.0, 8.23], [-5.75, 1.11, 8.99], [-5.75, 1.11, 11.34], [-7.67, 2.22, 12.11], [-7.68, 2.22, 14.46], [-7.68, 0.0, 15.25], [-7.68, 0.0, 17.6], [-5.76, 1.11, 18.38], [-5.76, 1.11, 20.73], [-7.68, 2.22, 21.52], [-7.68, 2.22, 23.87], [-7.68, 0.0, 24.65], [-7.62, 0.03, 27.05], [-5.77, 1.1, 28.1], [-5.77, 1.1, 31.04], [-7.95, 2.27, 30.93], [-7.67, 0.01, 6.74], [-3.83, 0.0, 8.23], [-1.91, 1.11, 8.99], [-1.91, 1.11, 11.34], [-3.83, 2.22, 12.11], [-3.84, 2.22, 14.46], [-3.84, 0.0, 15.25], [-3.84, 0.0, 17.6], [-1.92, 1.11, 18.38], [-1.92, 1.11, 20.73], [-3.84, 2.22, 21.52], [-3.84, 2.22, 23.87], [-3.84, 0.0, 24.65], [-3.9, 0.04, 27.05], [-1.93, 1.11, 27.77], [-1.94, 1.08, 30.13], [-3.68, 2.41, 30.93], [-3.83, 0.01, 6.74], [-5.75, 3.33, 8.23], [-3.83, 4.44, 8.99], [-3.83, 4.44, 11.34], [-5.75, 5.55, 12.11], [-5.76, 5.54, 14.46], [-5.76, 3.33, 15.25], [-5.76, 3.33, 17.6], [-3.84, 4.43, 18.38], [-3.84, 4.43, 20.73], [-5.76, 5.54, 21.52], [-5.76, 5.54, 23.87], [-5.76, 3.33, 24.65], [-5.78, 3.25, 27.05], [-3.85, 4.44, 27.68], [-3.79, 4.51, 29.99], [-5.7, 5.49, 30.94], [-5.75, 3.33, 6.74], [-9.59, 3.33, 8.23], [-7.67, 4.44, 8.99], [-7.67, 4.44, 11.34], [-7.67, -4.43, 12.11], [-7.68, -4.43, 14.46], [-7.68, -6.65, 15.25], [-7.68, -6.65, 17.6], [-7.68, 4.43, 18.38], [-7.68, 4.43, 20.73], [-7.68, -4.43, 21.52], [-7.68, -4.43, 23.87], [0.0, 0.0, 24.65], [-0.01, 0.01, 26.99], [-7.69, 4.42, 27.77], [-7.67, 4.44, 30.13], [-7.7, -4.43, 30.85], [-9.59, 3.33, 6.74], [-1.91, 3.33, 8.23], [-7.67, -2.21, 8.99], [-7.67, -2.21, 11.34], [-1.91, 5.55, 12.11], [-1.92, 5.54, 14.46], [-1.92, 3.33, 15.25], [-1.92, 3.33, 17.6], [-7.68, -2.22, 18.38], [-7.68, -2.22, 20.73], [-1.92, 5.54, 21.52], [-1.92, 5.54, 23.87], [-1.92, 3.33, 24.65], [-1.91, 3.32, 26.99], [-7.68, -2.22, 27.77], [-7.71, -2.2, 30.13], [-1.93, 5.63, 30.93], [-1.91, 3.33, 6.74], [-3.83, 6.66, 8.23], [-1.91, 7.76, 8.99], [-1.91, 7.76, 11.34], [-1.91, -1.11, 12.11], [-1.92, -1.11, 14.46], [-3.84, 6.65, 15.25], [-3.84, 6.65, 17.6], [-1.92, 7.76, 18.38], [-1.92, 7.76, 20.73], [-1.92, -1.11, 21.52], [-1.92, -1.11, 23.87], [-3.84, 6.65, 24.65], [-3.85, 6.65, 26.94], [-1.94, 7.75, 27.68], [-2.02, 7.77, 29.99], [-2.01, -1.15, 30.94], [-3.83, 6.66, 6.74], [-2.57, -0.01, 43.66], [-7.67, 3.34, 42.66], [-8.65, 0.52, 42.67], [-1.0, -0.55, 42.66], [-3.86, 6.64, 42.51], [-8.98, 2.21, 41.44], [-2.57, 7.75, 40.2], [-7.37, -6.11, 40.2], [-3.54, -2.78, 40.2], [-2.58, -0.01, 40.19], [-3.86, 6.65, 39.0], [-5.13, 5.54, 37.81], [-2.26, -1.67, 37.81], [-2.26, 6.09, 37.81], [-8.98, 2.21, 37.81], [-2.57, -0.0, 36.62], [-7.72, 3.32, 35.43], [-8.66, 0.55, 35.42], [-1.0, -0.57, 35.39], [-3.85, 6.65, 35.25], [-9.01, 2.21, 34.2], [-2.43, 7.7, 32.81], [-3.65, 4.89, 32.81], [-3.55, -2.63, 32.81], [-2.58, 0.01, 33.16], [-6.41, 4.43, 43.66], [-1.91, 4.45, 42.66], [-2.89, 1.63, 42.67], [-4.84, 3.88, 42.66], [-5.78, 1.1, 42.51], [-3.21, 3.32, 41.44], [-4.49, 2.21, 40.2], [-3.53, 4.98, 40.2], [-7.38, 1.65, 40.2], [-6.42, 4.43, 40.19], [-5.78, 1.1, 39.0], [-7.06, -0.01, 37.81], [-6.1, 2.77, 37.81], [-4.18, 0.55, 37.81], [-3.22, 3.32, 37.81], [-6.42, 4.43, 36.62], [-1.93, 4.45, 35.39], [-2.88, 1.68, 35.43], [-4.8, 3.88, 35.42], [-5.77, 1.11, 35.51], [-3.2, 3.35, 34.2], [-4.56, 2.13, 33.22], [-5.5, -0.46, 33.23], [-7.27, 1.65, 33.23], [-6.42, 4.42, 33.16], [-8.33, -1.12, 43.66], [-3.83, -1.09, 42.66], [-4.81, -3.91, 42.67], [-6.76, -1.66, 42.66], [-7.7, -4.44, 42.51], [-5.13, -2.22, 41.44], [-6.41, -3.33, 40.2], [-5.45, -0.57, 40.2], [-1.62, 2.76, 40.2], [-8.34, -1.11, 40.19], [-7.7, -4.44, 39.0], [-1.29, 1.1, 37.81], [-8.02, -2.78, 37.81], [-6.1, -5.0, 37.81], [-5.14, -2.22, 37.81], [-8.33, -1.12, 36.61], [-3.85, -1.13, 35.42], [-4.79, -3.9, 35.39], [-6.72, -1.69, 35.44], [-7.7, -4.44, 35.31], [-5.11, -2.26, 34.2], [-6.44, -3.22, 32.92], [-7.26, -6.14, 32.91], [-1.7, 2.69, 32.92], [-8.32, -1.11, 33.16]], "relaxed_positions_A": [[-5.75, -3.32, 8.23], [-3.83, -2.21, 8.99], [-3.83, -2.21, 11.34], [-5.75, -1.11, 12.11], [-5.76, -1.11, 14.46], [-5.76, -3.33, 15.25], [-5.76, -3.33, 17.6], [-3.84, -2.22, 18.38], [-3.84, -2.22, 20.73], [-5.76, -1.11, 21.52], [-5.76, -1.11, 23.87], [-5.76, -3.33, 24.65], [-5.77, -3.33, 26.99], [-3.83, -2.23, 27.69], [-3.84, -2.34, 30.0], [-5.72, -1.41, 30.97], [-5.75, -3.32, 6.74], [-7.67, 0.0, 8.23], [-5.75, 1.11, 8.99], [-5.75, 1.11, 11.34], [-7.67, 2.22, 12.11], [-7.68, 2.22, 14.46], [-7.68, 0.0, 15.25], [-7.68, 0.0, 17.6], [-5.76, 1.11, 18.38], [-5.76, 1.11, 20.73], [-7.68, 2.22, 21.52], [-7.68, 2.22, 23.87], [-7.68, 0.0, 24.65], [-7.62, 0.03, 27.06], [-5.76, 1.11, 28.13], [-5.77, 1.1, 31.0], [-7.96, 2.32, 30.96], [-7.67, 0.01, 6.74], [-3.83, 0.0, 8.23], [-1.91, 1.11, 8.99], [-1.91, 1.11, 11.34], [-3.83, 2.22, 12.11], [-3.84, 2.22, 14.46], [-3.84, 0.0, 15.25], [-3.84, 0.0, 17.6], [-1.92, 1.11, 18.38], [-1.92, 1.11, 20.73], [-3.84, 2.22, 21.52], [-3.84, 2.22, 23.87], [-3.84, 0.0, 24.65], [-3.9, 0.04, 27.06], [-1.93, 1.1, 27.76], [-1.92, 1.06, 30.11], [-3.62, 2.4, 30.96], [-3.83, 0.01, 6.74], [-5.75, 3.33, 8.23], [-3.83, 4.44, 8.99], [-3.83, 4.44, 11.34], [-5.75, 5.55, 12.11], [-5.76, 5.54, 14.46], [-5.76, 3.33, 15.25], [-5.76, 3.33, 17.6], [-3.84, 4.43, 18.38], [-3.84, 4.43, 20.73], [-5.76, 5.54, 21.52], [-5.76, 5.54, 23.87], [-5.76, 3.33, 24.65], [-5.77, 3.25, 27.06], [-3.84, 4.45, 27.69], [-3.74, 4.49, 30.0], [-5.67, 5.47, 30.95], [-5.75, 3.33, 6.74], [-9.59, 3.33, 8.23], [-7.67, 4.44, 8.99], [-7.67, 4.44, 11.34], [-7.67, -4.43, 12.11], [-7.68, -4.43, 14.46], [-7.68, -6.65, 15.25], [-7.68, -6.65, 17.6], [-7.68, 4.43, 18.38], [-7.68, 4.43, 20.73], [-7.68, -4.43, 21.52], [-7.68, -4.43, 23.87], [0.0, 0.0, 24.65], [-0.0, 0.01, 26.99], [-7.67, 4.43, 27.76], [-7.65, 4.46, 30.11], [-7.68, -4.43, 30.88], [-9.59, 3.33, 6.74], [-1.91, 3.33, 8.23], [-7.67, -2.21, 8.99], [-7.67, -2.21, 11.34], [-1.91, 5.55, 12.11], [-1.92, 5.54, 14.46], [-1.92, 3.33, 15.25], [-1.92, 3.33, 17.6], [-7.68, -2.22, 18.38], [-7.68, -2.22, 20.73], [-1.92, 5.54, 21.52], [-1.92, 5.54, 23.87], [-1.92, 3.33, 24.65], [-1.91, 3.32, 26.99], [-7.69, -2.21, 27.76], [-7.73, -2.2, 30.11], [-1.91, 5.66, 30.95], [-1.91, 3.33, 6.74], [-3.83, 6.66, 8.23], [-1.91, 7.76, 8.99], [-1.91, 7.76, 11.34], [-1.91, -1.11, 12.11], [-1.92, -1.11, 14.46], [-3.84, 6.65, 15.25], [-3.84, 6.65, 17.6], [-1.92, 7.76, 18.38], [-1.92, 7.76, 20.73], [-1.92, -1.11, 21.52], [-1.92, -1.11, 23.87], [-3.84, 6.65, 24.65], [-3.84, 6.65, 26.95], [-1.93, 7.76, 27.69], [-2.03, 7.81, 30.0], [-2.04, -1.16, 30.95], [-3.83, 6.66, 6.74], [-2.57, -0.0, 43.72], [-7.67, 3.35, 42.72], [-8.65, 0.53, 42.72], [-1.0, -0.54, 42.72], [-3.85, 6.65, 42.57], [-8.97, 2.22, 41.49], [-2.57, 7.76, 40.26], [-7.37, -6.1, 40.26], [-3.53, -2.77, 40.26], [-2.58, 0.0, 40.25], [-3.85, 6.65, 39.06], [-5.13, 5.54, 37.86], [-2.25, -1.66, 37.86], [-2.25, 6.1, 37.86], [-8.97, 2.22, 37.86], [-2.57, 0.0, 36.66], [-7.71, 3.31, 35.47], [-8.65, 0.56, 35.45], [-0.97, -0.57, 35.45], [-3.85, 6.65, 35.29], [-9.01, 2.2, 34.22], [-2.43, 7.72, 32.82], [-3.63, 4.9, 32.83], [-3.57, -2.63, 32.81], [-2.59, 0.03, 33.17], [-6.41, 4.43, 43.72], [-1.91, 4.46, 42.72], [-2.89, 1.64, 42.72], [-4.84, 3.89, 42.72], [-5.77, 1.11, 42.57], [-3.21, 3.33, 41.49], [-4.49, 2.22, 40.26], [-3.53, 4.99, 40.26], [-7.37, 1.66, 40.26], [-6.42, 4.44, 40.25], [-5.77, 1.11, 39.06], [-7.05, -0.0, 37.86], [-6.09, 2.77, 37.86], [-4.17, 0.55, 37.86], [-3.21, 3.33, 37.86], [-6.41, 4.44, 36.66], [-1.94, 4.45, 35.45], [-2.89, 1.69, 35.48], [-4.81, 3.88, 35.46], [-5.77, 1.11, 35.55], [-3.2, 3.37, 34.22], [-4.55, 2.13, 33.25], [-5.49, -0.45, 33.25], [-7.26, 1.64, 33.25], [-6.43, 4.4, 33.18], [-8.33, -1.11, 43.72], [-3.83, -1.09, 42.72], [-4.81, -3.91, 42.72], [-6.76, -1.65, 42.72], [-7.69, -4.44, 42.57], [-5.13, -2.22, 41.49], [-6.41, -3.33, 40.26], [-5.45, -0.56, 40.26], [-1.61, 2.77, 40.26], [-8.34, -1.11, 40.25], [-7.69, -4.43, 39.06], [-1.29, 1.11, 37.86], [-8.01, -2.77, 37.86], [-6.09, -4.99, 37.86], [-5.13, -2.22, 37.86], [-8.33, -1.11, 36.66], [-3.85, -1.11, 35.45], [-4.78, -3.88, 35.45], [-6.71, -1.67, 35.47], [-7.69, -4.44, 35.4], [-5.09, -2.24, 34.23], [-6.44, -3.3, 33.03], [-7.33, -6.1, 33.0], [-1.63, 2.72, 33.01], [-8.29, -1.11, 33.17]], "largest_force_eV_per_A": 0.053}, "notes_on_the_results": {"warnings": ["Alone, the slab of Si has states deep in its gap, as a face that isn't fully reconstructed does. Its bare levels, the dipole and the work may therefore be far from a real surface's, and so may the line-up where the crystals hardly bond."]}, "run_times": ["structure search with the learned potential PET-MAD and D3 (194 atoms): 603 s on 16 vCPUs (AMD EPYC).", "r²SCAN+rVV10 potentials and edges of a bulk crystal in our DFT code (2 atoms): 5 s on 16 vCPUs (Intel Xeon).", "HSE06 band edges of a bulk crystal in our DFT code (2 atoms): 6 s on 16 vCPUs (Intel Xeon).", "r²SCAN+rVV10 relaxation of a slab in our DFT code, 5 runs (75 to 194 atoms): 90 to 739 s each on 16 vCPUs (AMD EPYC, Intel Xeon).", "r²SCAN+rVV10 single point of a slab in our DFT code, 5 runs (75 to 194 atoms): 99 to 714 s each on 16 vCPUs (AMD EPYC, Intel Xeon)."]}